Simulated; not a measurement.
{"property": "nucleation of a metal on a surface: a small cluster, flat against heaped", "metal": "Mn", "atoms": 3, "substrate": "monolayer h-BN", "series": ["Mn clusters on monolayer h-BN, by the number of atoms", "Clusters of 3 atoms on monolayer h-BN, by the metal", "Clusters of 3 Mn atoms, by the substrate"], "slab": "It's one free-standing layer. Its cell has 50 atoms.", "method": "Plane-wave PAW DFT, with a dipole correction, a 2×2 k-mesh and 0.03 eV of Gaussian smearing, from which the energies are extrapolated to none. r²SCAN+rVV10 (cutoff 510 eV) chose the structures. PBEsol (510 eV) and rev-vdW-DF2 (510 eV) relaxed those again wherever they give a value, with no wider search. Each of these has its own lattice constant. In the DFT code each final energy had a search for lower electronic states with collinear spins, which doesn't try every magnetic order. There is no spin–orbit, zero-point or thermal term, and no vibrations were calculated. The free atom is in each method's lowest state, which needn't be the real atom's.", "search": "The learned potentials PET-MAD-S v1.6.0 and PET-OMat-S v1.0.0 (with D3) and a third one relaxed 370 random, grown and altered starts, and any that split or came within 4.3 Å of its periodic image was dropped. r²SCAN+rVV10 at 450 eV on a 1×1 k-mesh shifted off Γ began to relax 17 of their low structures, and went on with 7, of which 4 had the full settings. A potential also chose some of the relaxations' steps, but every structure here ends on DFT's own forces (at most 0.06 eV/Å, or 0.08 in the other relaxed methods).", "definitions": "A cluster is heaped if an atom sits on top of others, or stands over 1.2 Å above one and clearly further from the slab, so an upright one counts. Any other is called flat, and can be tilted, puckered or even three-dimensional. Either may be a saddle. One under which a bond of the slab has parted counts apart, as reacted. Reactions, alloying and defects weren't searched for. But for their difference, the energies are of the lower of flat and heaped, and a positive binding is a gain.", "known_errors": "This method missed our own marks against measurements. In r²SCAN+rVV10, dimers' binding on metals had a median error of 47% (0.09 eV; always guessing the measured median gives 34%), too strong in 6 of 14, with the right sign in 10 of 11 changes over 0.1 eV. Lone atoms' binding, nearly all on metals, had a median error of 26% (0.53 eV; always guessing the measured median gives 15%), too strong in 21 of 26, with the right sign in 48 of 62 changes over 0.1 eV. Whether the flat cluster of six is the lower gave the observed wetting in 50 of 59 pairs, and wrongly said 'wets' in 9 and 'does not wet' in 0, while guessing that metals alone are wetted gets 50. No nitride, silica or passivated face was among these. A search of twice the effort from another seed, on 25 random pairs of this sort, ended over 0.1 eV lower for 8 of 129 structures and as much higher for 1 (by at most 1.2 eV, or 11% of that one's binding against free atoms). It found 6 forms that the first hadn't, and missed 3. With a denser mesh (and a metal one layer thicker) or a wider sheet, the binding per atom of 12 clusters of four against free atoms moved by at most 0.09 eV (2%). Heaped less flat moved by at most 0.11 eV (10% of its mean size), but for one case whose new search missed the lowest heap, by 2.0 eV.", "doubts": ["Some of these results are doubtful; see the notes after them."], "energies_eV": {"heaped less flat, for the whole cluster (positive if flat is lower)": {"r²SCAN+rVV10": 0.35, "PBEsol": -0.44, "rev-vdW-DF2": -0.07}, "binding per atom, against lone adatoms": {"r²SCAN+rVV10": 0.69, "PBEsol": 1.04, "rev-vdW-DF2": 0.68}, "binding of the last atom, against a lone adatom": {"r²SCAN+rVV10": 1.34, "PBEsol": 1.59, "rev-vdW-DF2": 1.29}, "binding per atom, against free atoms": {"r²SCAN+rVV10": 0.85, "PBEsol": 1.12, "rev-vdW-DF2": 0.84}}, "agreement_on_the_sign": {"heaped less flat, for the whole cluster (positive if flat is lower)": "the methods disagree", "binding per atom, against lone adatoms": "all 3 methods agree"}, "structures_in_r²SCAN+rVV10": {"surface_cell_ang": [[12.5, 0.0], [6.25, 10.82]], "flat": {"shape": "planar", "raised_atoms": 0, "distances_between_neighbours_ang": [2.78, 2.78, 2.78], "each_atom's_nearest_in_the_slab_ang": ["N 3.09, B 3.35, B 3.44, B 3.45", "N 3.10, B 3.35, B 3.44, B 3.45", "N 3.09, B 3.35, B 3.44, B 3.45"], "heights_over_the_clean_slab's_highest_atom_but_H_ang": [3.08, 3.08, 3.08], "largest_move_of_a_slab_atom_but_H_ang": 0.02, "bader_charge_e": 0.13, "atoms'_Hirshfeld_moments_muB": [4.9, 4.9, 4.9], "moment_of_the_cell_muB": 15.0, "highest_filled_and_lowest_empty_level_on_the_mesh_from_the_vacuum_eV": [-3.77, -2.88], "binding_within_the_cluster_lifted_off_and_frozen_eV": 1.97, "binding_of_that_frozen_cluster_to_the_slab_eV": 0.59, "distance_to_its_periodic_image_ang": 9.7, "atoms_from_its_middle_ang": ["Mn -1.40 -0.79 0.00", "Mn 0.02 1.60 0.00", "Mn 1.38 -0.82 0.00"], "nearest_slab_atoms_ang": ["N -1.25 -0.72 -3.09", "N 1.25 -0.72 -3.09", "N 0.00 1.45 -3.09", "B -2.50 -1.44 -3.10", "B 2.51 -1.44 -3.09", "B 0.00 2.90 -3.09", "B 0.00 -1.45 -3.09", "B -1.25 0.73 -3.09", "B 1.26 0.73 -3.09"]}, "heaped": {"shape": "planar", "raised_atoms": 2, "distances_between_neighbours_ang": [2.51, 2.54, 2.54], "each_atom's_nearest_in_the_slab_ang": ["N 2.27", "N 4.66", "B 4.58"], "heights_over_the_clean_slab's_highest_atom_but_H_ang": [2.45, 4.62, 4.64], "largest_move_of_a_slab_atom_but_H_ang": 0.17, "bader_charge_e": 0.08, "atoms'_Hirshfeld_moments_muB": [4.3, -4.7, -4.7], "moment_of_the_cell_muB": -5.0, "highest_filled_and_lowest_empty_level_on_the_mesh_from_the_vacuum_eV": [-3.44, -2.61], "binding_within_the_cluster_lifted_off_and_frozen_eV": 1.72, "binding_of_that_frozen_cluster_to_the_slab_eV": 0.49, "distance_to_its_periodic_image_ang": 10.3, "atoms_from_its_middle_ang": ["Mn -0.12 -0.20 -1.45", "Mn -0.98 0.80 0.71", "Mn 1.10 -0.59 0.74"], "nearest_slab_atoms_ang": ["N -0.09 -0.29 -3.73", "B -0.08 1.17 -3.85", "B -1.35 -1.03 -3.84", "B 1.18 -1.03 -3.82"]}}, "lone_adatom": {"binding_against_the_free_atom_eV": {"r²SCAN+rVV10": 0.17, "PBEsol": 0.08, "rev-vdW-DF2": 0.16}, "in_r²SCAN+rVV10": {"each_atom's_nearest_in_the_slab_ang": ["B 3.67"], "heights_over_the_clean_slab's_highest_atom_but_H_ang": [3.43], "largest_move_of_a_slab_atom_but_H_ang": 0.02, "bader_charge_e": 0.05, "atoms'_Hirshfeld_moments_muB": [5.0], "moment_of_the_cell_muB": 5.0, "highest_filled_and_lowest_empty_level_on_the_mesh_from_the_vacuum_eV": [-4.49, -2.7]}}, "free_atom's_unpaired_electrons": {"r²SCAN+rVV10": 5.0, "PBEsol": 5.0, "rev-vdW-DF2": 5.0, "HSE06+D3(BJ)": 5.0}, "clean_slab_in_r²SCAN+rVV10": {"band_edges_from_the_vacuum_on_a_3x3_mesh_through_Gamma_eV": [-6.04, -0.84]}, "other_runs": "Those of the lone adatom, the clean slab and the other references are in this pair's record of two atoms, and each smaller cluster's in its own.", "notes_on_the_results": {"doubts": ["The program questioned the state or energy of the heaped cluster of 2 in HSE06+D3(BJ) (dispersion_reference_change)."]}, "run_times": ["relaxations with a learned potential, and not DFT, 3 runs (53 atoms): 1 to 6 s each on one shared H100.", "search for a cluster's structures on the learned potential PET-MAD-S v1.6.0 (53 atoms): 323 s on 8 vCPUs (AMD EPYC).", "search for a cluster's structures on the learned potential PET-OMat-S v1.0.0 (53 atoms): 340 s on 8 vCPUs (AMD EPYC).", "r²SCAN+rVV10 points of a first look at a cluster, in the DFT code, 2 runs (53 atoms): 77 to 332 s each on 8 vCPUs (AMD EPYC, Intel Xeon).", "r²SCAN+rVV10 points of a first look at a cluster (first steps chosen on PET-MAD-S v1.6.0, corrected to them), in the DFT code, 8 runs (53 atoms): 64 to 459 s each on 8 vCPUs (AMD EPYC, AMD EPYC 9755, Intel Xeon).", "r²SCAN+rVV10 points of a first look at a cluster (first steps chosen on PET-OMat-S v1.0.0, corrected to them), in the DFT code, 7 runs (53 atoms): 107 to 235 s each on 8 vCPUs (AMD EPYC, AMD EPYC 9755, Intel Xeon).", "r²SCAN+rVV10 points that relax a cluster, in the DFT code, 2 runs (53 atoms): 69 to 89 s each on 8 vCPUs (AMD EPYC 9755).", "r²SCAN+rVV10 points that relax a cluster (first steps chosen on PET-OMat-S v1.0.0, corrected to them), in the DFT code, 5 runs (53 atoms): 196 to 1,011 s each on 8 vCPUs (AMD EPYC 9755, Intel Xeon).", "r²SCAN+rVV10 points that relax a cluster, with the search for lower states, in the DFT code (53 atoms): 275 s on 16 vCPUs (AMD EPYC 9755).", "r²SCAN+rVV10 points that relax a cluster, with the search for lower states (first steps chosen on PET-OMat-S v1.0.0, corrected to them), in the DFT code, 3 runs (53 atoms): 351 to 1,654 s each on 16 vCPUs (AMD EPYC 9755, Intel Xeon 6975P-C).", "PBEsol points that relax a cluster, with the search for lower states, in the DFT code (53 atoms): 139 s on 16 vCPUs (AMD EPYC 9755).", "rev-vdW-DF2 points that relax a cluster, with the search for lower states, in the DFT code (53 atoms): 156 s on 16 vCPUs (Intel Xeon 6975P-C).", "r²SCAN+rVV10 single points of a cluster lifted off its slab, with the search for lower states, in the DFT code, 2 runs (3 atoms): 113 to 137 s each on 8 vCPUs (AMD EPYC 9755).", "PBEsol points that relax a cluster, with the search for lower states (first steps chosen on PET-OMat-S v1.0.0, corrected to them), in the DFT code (53 atoms): 371 s on 16 vCPUs (Intel Xeon 6975P-C).", "rev-vdW-DF2 points that relax a cluster, with the search for lower states (first steps chosen on PET-OMat-S v1.0.0, corrected to them), in the DFT code (53 atoms): 213 s on 16 vCPUs (AMD EPYC)."]}